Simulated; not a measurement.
{"formula": "RaAl4", "space_group": "I4/mmm", "property": "Bader charges", "method": {"name": "r²SCAN, with Bader's analysis of the density", "program": "our DFT code", "known_error": "In our tests on over 100 crystals, our DFT code's and VASP's mean charges of an element differed by 0.01 e in the median, and by about 0.3 e at most, in perchlorates, where our DFT code's match a calculation with all the electrons."}, "notes": ["Sites are numbered by element in the order of the structure's list, and are given only where an element's atoms differ by 0.05 e or more.", "A Bader charge is not an oxidation state: in a salt it's usually smaller, and in an alloy it also counts how the atoms share the space.", "Our own script averages the atoms' charges, and gives any maximum of the density on a bond between two like atoms of a non-metal or metalloid to those atoms.", "Electrons between the atoms, as in an electride, count as an atom's unless the density has a maximum there.", "The values leave out spin–orbit coupling.", "The remaining notes are on the crystal's structure and ground state.", "Nearly all the compounds of Ra from which the hull is built are copies of like elements' compounds, so a missing competing phase is likelier than usual."], "structure": {"cell": {"a": 4.644, "c": 11.445}, "sites": [["Ra", "2a", 0, 0, 0], ["Al", "4d", 0, 0.5, 0.25], ["Al", "4e", 0, 0, 0.3785]], "relaxed_in": "r²SCAN", "starting_structure": "a guess, made by putting other elements into another crystal's structure, with its cell estimated from like compounds, by learned potentials and a fit to DFT's volumes"}, "values": {"mean_charges_e": {"Ra": 1.18, "Al": -0.3}, "charges_of_unlike_sites_e": {"Al1": -0.19, "Al2": -0.4}, "mean_basin_volumes_Å3": {"Ra": 30.0, "Al": 23.4}}, "ground_state": {"method": "r²SCAN", "program": "our DFT code", "energy_above_hull_meV_per_atom": 0, "magnetic_order": "none"}, "run_times": {"this_property": ["Our DFT code, r²SCAN single point with Bader charges (5 atoms, 864 k-points): 11 s on 4 vCPUs (Intel Xeon)."]}}